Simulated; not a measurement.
{"formula": "CsTiSe2S", "space_group": "P-1", "property": "Bader charges", "method": {"name": "r²SCAN+rVV10, with Bader's analysis of the density", "program": "our DFT code", "known_error": "In our tests on over 100 crystals, our DFT code's and VASP's mean charges of an element differed by 0.01 e in the median, and by about 0.3 e at most, in perchlorates, where our DFT code's match a calculation with all the electrons."}, "notes": ["Sites are numbered by element in the order of the structure's list, and are given only where an element's atoms differ by 0.05 e or more.", "A Bader charge is not an oxidation state: in a salt it's usually smaller, and in an alloy it also counts how the atoms share the space.", "Our own script averages the atoms' charges, and gives any maximum of the density on a bond between two like atoms of a non-metal or metalloid to those atoms."], "caution": "The crystal's structure or ground state is in some doubt; see the notes after the results.", "values": {"mean_charges_e": {"Cs": 0.82, "Ti": 1.75, "Se": -0.77, "S": -1.02}, "charges_of_unlike_sites_e": {"Se1": -0.58, "Se2": -0.97}, "mean_basin_volumes_Å3": {"Cs": 38.0, "Ti": 10.0, "Se": 35.8, "S": 31.3}}, "structure": {"cell": {"a": 6.35, "b": 8.022, "c": 7.64, "alpha": 120.09, "beta": 108.21, "gamma": 96.68}, "sites": [["Cs", "2i", 0.2735, 0.1379, 0.3027], ["Ti", "2i", 0.2197, 0.5022, 0.9362], ["Se", "2i", 0.1859, 0.6024, 0.6673], ["Se", "2i", 0.3731, 0.2271, 0.8803], ["S", "2i", 0.1783, 0.6835, 0.2642]], "relaxed_in": "r²SCAN+rVV10", "starting_structure": "a guess, made by putting other elements into another crystal's structure, and relaxing or resizing it with learned potentials"}, "ground_state": {"method": "r²SCAN+rVV10", "program": "our DFT code", "energy_above_hull_meV_per_atom": 4, "magnetic_order": "none"}, "notes_on_the_results": {"notes": ["The remaining notes are on the crystal's structure and ground state.", "The crystal's relaxation moved far from the starting structure.", "At its size, the gap in r²SCAN+rVV10 is typically 20 to 40% too narrow, by our tests, and can be under half the real one."]}, "run_times": {"this_property": ["Our DFT code, r²SCAN+rVV10 single point with Bader charges (10 atoms, 150 k-points): 15 s on 16 vCPUs (Intel Xeon)."]}}